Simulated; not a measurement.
{"material": "amorphous Si₅₀La₄₀Y₁₀ oxynitride with 21% N", "family": "silicate, aluminate and oxynitride glasses", "design": {"Al": 0, "Mg": 0, "Sr": 0, "La": 40, "Y": 10, "Sc": 0, "Ta": 0, "Ti": 0, "nitrogen": 21}, "nominal_atomic_percent": {"Si": 19.35, "La": 15.48, "Y": 3.87, "O": 48.42, "N": 12.87}, "method": "One small cell of this glass, which a learned potential quenched from the melt. r²SCAN in the DFT code relaxed the atoms without spin, in a cell whose volume the potential had set, and HSE06 was run on the result. A gap lies between a cell's highest filled and lowest empty levels at Γ, so tail and defect states count. The formation energy is from the elements' crystals and O₂ and N₂ molecules, with no correction. The quench is many orders of magnitude faster than any real melt's, and the glass has no hydrogen or pores, so a deposited film may be denser or lighter. This composition may crystallise, unmix or lose nitrogen when it is really melted.", "check_against_measurements": "None of these values has been checked against measurements.", "atoms_in_the_cell": {"La": 13, "N": 10, "O": 39, "Si": 15, "Y": 3}, "shows_crystalline_order": false, "formation_energy_ev_per_atom": -2.978, "r2scan_gap_ev": 3.993, "hse06_gap_ev": 5.039, "relaxation": {"converged": true, "steps": 8, "energy_change_ev": -0.14, "largest_force_left_ev_per_angstrom": 0.042}, "structure_from_the_learned_potential": {"cubic_cell_side_angstrom": 10.472, "positions_angstrom": {"La": [[2.92, 3.058, 3.718], [10.408, 2.875, 7.521], [7.308, 8.44, 0.831], [4.452, 3.295, 7.327], [4.513, 6.913, 9.271], [0.378, 8.474, 9.829], [4.246, 9.351, 2.64], [7.599, 9.908, 8.016], [7.464, 6.163, 6.542], [7.856, 10.413, 4.306], [8.573, 1.815, 0.313], [1.666, 0.313, 5.833], [0.936, 4.442, 0.557]], "N": [[10.217, 9.86, 3.35], [7.42, 5.97, 1.309], [3.758, 6.984, 3.882], [4.478, 2.051, 9.389], [5.293, 4.693, 0.13], [4.777, 6.942, 6.61], [5.348, 1.0, 3.753], [6.24, 1.151, 6.457], [5.652, 2.007, 1.123], [10.376, 7.632, 5.145]], "O": [[3.657, 1.723, 5.686], [8.969, 9.716, 10.03], [9.665, 4.979, 5.689], [5.024, 7.642, 1.021], [0.221, 1.933, 2.391], [8.017, 3.899, 10.11], [1.136, 10.318, 0.936], [1.469, 6.121, 6.69], [4.388, 9.707, 5.631], [0.977, 8.987, 7.412], [0.572, 4.803, 8.691], [9.706, 4.711, 2.323], [6.1, 5.918, 4.535], [9.163, 7.383, 2.762], [6.664, 9.288, 2.699], [8.254, 1.825, 8.122], [3.853, 4.629, 5.35], [1.708, 1.434, 7.857], [7.703, 2.158, 2.887], [3.023, 3.034, 0.871], [10.003, 6.532, 0.487], [9.416, 10.004, 6.201], [9.107, 7.769, 7.613], [1.321, 5.471, 4.19], [3.187, 4.882, 8.381], [2.055, 6.923, 9.266], [5.333, 8.975, 8.109], [2.7, 5.364, 2.063], [6.54, 0.053, 10.083], [6.875, 6.217, 9.075], [0.934, 2.506, 5.181], [5.253, 3.618, 3.063], [0.23, 2.435, 10.006], [1.354, 7.685, 2.789], [6.787, 3.831, 6.968], [6.799, 8.664, 5.954], [8.544, 2.31, 5.614], [3.949, 10.352, 0.423], [2.274, 0.492, 3.312]], "Si": [[1.811, 5.706, 8.202], [4.599, 3.158, 0.289], [10.404, 8.205, 3.493], [6.042, 2.214, 2.772], [4.992, 0.817, 5.379], [10.102, 8.568, 6.597], [6.972, 5.111, 10.323], [4.558, 6.106, 5.148], [2.322, 6.413, 3.237], [0.83, 0.392, 2.471], [5.254, 8.557, 6.532], [9.044, 6.071, 1.737], [0.423, 6.014, 5.462], [7.41, 2.331, 6.777], [5.177, 0.837, 10.418]], "Y": [[2.206, 1.304, 10.0], [5.317, 5.758, 2.33], [9.657, 3.199, 3.968]]}}, "structure_relaxed_by_dft": {"cubic_cell_side_angstrom": 10.472, "positions_angstrom": {"La": [[2.919, 3.05, 3.689], [10.394, 2.913, 7.543], [7.296, 8.373, 0.768], [4.393, 3.271, 7.307], [4.498, 6.864, 9.272], [0.388, 8.527, 9.903], [4.276, 9.331, 2.627], [7.591, 9.913, 7.996], [7.457, 6.141, 6.576], [7.843, 10.344, 4.281], [8.554, 1.766, 0.296], [1.673, 0.331, 5.848], [0.929, 4.452, 0.532]], "N": [[10.172, 9.856, 3.226], [7.42, 5.921, 1.357], [3.778, 6.999, 3.874], [4.492, 2.028, 9.384], [5.299, 4.68, 0.124], [4.745, 6.917, 6.629], [5.392, 0.918, 3.74], [6.249, 1.156, 6.443], [5.672, 1.987, 1.114], [0.012, 7.729, 5.146]], "O": [[3.675, 1.724, 5.632], [8.98, 9.735, 9.989], [9.666, 5.072, 5.675], [5.019, 7.61, 1.027], [0.224, 1.959, 2.376], [8.034, 3.876, 10.131], [1.151, 10.374, 0.9], [1.477, 6.161, 6.701], [4.389, 9.703, 5.654], [0.935, 9.048, 7.49], [0.479, 4.884, 8.696], [9.756, 4.71, 2.32], [6.094, 5.886, 4.574], [9.159, 7.336, 2.847], [6.674, 9.229, 2.666], [8.242, 1.813, 8.14], [3.829, 4.624, 5.315], [1.772, 1.524, 7.815], [7.715, 2.096, 2.885], [3.041, 3.03, 0.856], [9.952, 6.584, 0.515], [9.435, 10.041, 6.17], [9.08, 7.785, 7.555], [1.325, 5.515, 4.2], [3.1, 4.836, 8.399], [2.046, 6.937, 9.273], [5.341, 8.957, 8.119], [2.703, 5.35, 2.079], [6.554, 0.022, 10.088], [6.902, 6.232, 9.137], [0.912, 2.502, 5.174], [5.267, 3.566, 3.096], [0.265, 2.449, 9.973], [1.365, 7.682, 2.741], [6.74, 3.823, 7.062], [6.781, 8.637, 5.949], [8.555, 2.417, 5.674], [3.951, 10.346, 0.414], [2.248, 0.488, 3.3]], "Si": [[1.764, 5.73, 8.223], [4.622, 3.139, 0.278], [10.425, 8.217, 3.468], [6.049, 2.169, 2.772], [5.006, 0.798, 5.367], [10.107, 8.615, 6.613], [6.985, 5.082, 10.35], [4.546, 6.102, 5.149], [2.335, 6.423, 3.233], [0.824, 0.416, 2.44], [5.244, 8.528, 6.548], [9.044, 6.063, 1.779], [0.446, 6.078, 5.463], [7.392, 2.349, 6.808], [5.191, 0.814, 10.401]], "Y": [[2.248, 1.324, 9.97], [5.321, 5.725, 2.351], [9.627, 3.192, 3.962]]}}, "run_times": ["a learned potential's quench at 7 K/ps in LAMMPS, 4 melts to a run, 4 runs (398 to 403 atoms): 3,228 to 4,548 s each on 4 vCPUs (AMD EPYC).", "a learned potential's quench of 6 small cells in LAMMPS (80 atoms): 207 s on 4 vCPUs (AMD EPYC).", "r²SCAN relaxation, 6 runs (78 to 80 atoms): 30 to 134 s each on 16 vCPUs (AMD EPYC, Intel Xeon).", "r²SCAN single point, 6 runs (78 to 80 atoms): 6 to 15 s each on 16 vCPUs (AMD EPYC, Intel Xeon).", "HSE06 single point, 6 runs (78 to 80 atoms): 16 to 39 s each on 16 vCPUs (AMD EPYC, Intel Xeon)."]}